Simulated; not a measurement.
{"reaction": "MoH2Cp2 + Al(CH3)2Cl → MoHCp2Cl + AlH(CH3)2", "what": "Exchange of ligands in the gas: H on Mo changes places with Cl on the Al of Al(CH3)2Cl.", "abbreviations": {"Cp": "cyclopentadienyl, C5H5"}, "about": "One reaction of two uncharged molecules in the gas. The first is a precursor for atomic layer or chemical vapour deposition, a fragment of one or the product of its earlier exchanges, and the other a co-reactant, etchant, by-product or radical that it may meet. Such reactions run where doses overlap, and are only analogues of those on a surface. The reaction was listed by rule, so the same pair may react faster in another way, and its molecules may never have been made. Each is taken as a monomer, though some, such as BH3 and many of Al's, dimerise. Formulas show which atoms are joined, and no multiple bonds.", "method": {"program": "PySCF 2.15.1, in Gaussian basis sets with density fitting. Elements beyond Kr have scalar-relativistic core potentials, and lighter ones no relativity.", "search": "The learned potential OrbMol-v2 searched each molecule's shapes, conformers and spins. It sought the path from random guesses with the bonds half made, and by drawing the free molecules together, and followed each saddle down on both sides. Isomers of one complex are taken to interconvert freely.", "structures": "The lowest few forms of each molecule and the lowest path's saddles were relaxed in ωB97X-D3(BJ), in def2-TZVP with def2-SVP on C and H. So were that path's intermediates, and the reactants' complex and the deepest one where the potential binds them by over 34 kJ/mol, in one whole spin. That functional also gave the harmonic vibrations (by finite differences), the dipoles, the Mayer bond orders and the Hirshfeld charges, whose free atoms are spherical, spin-restricted Hartree–Fock ones.", "energies": "Single points on those structures in def2-TZVPD, with no counterpoise correction. ωB97M-V is the main method, and each molecule has the spin that is lowest in it. Open shells are unrestricted, and so is a singlet saddle, pair's complex or molecule with a partly filled d shell, where ωB97X-D3(BJ) finds that lower. Those states were tested for stability only in that functional, from which the others start. The d⁰ molecules of Cr, Ru and Os were tested too, unless a doubt says otherwise, but are taken as open shells only where all four functionals prefer that by 8 kJ/mol or more, since exact exchange favours it. Other singlet molecules are restricted and untested. r²SCAN has no exact exchange, and usually puts barriers too low. Spin–orbit coupling is left out, but for the levels of free O, OH and halogen atoms, which are from separate first-order PBE0 runs in our DFT code.", "thermal_terms": "Ideal gases at 1 bar, of rigid rotors with unscaled harmonic vibrations, each in one conformer. The entropy of modes under about 100 cm⁻¹ is damped by Grimme's formula. All the methods share these terms.", "rates": "Transition-state theory from the free reactants over each saddle, with Eckart's tunnelling. That is in series with their meeting, as hard spheres 5 Å across, and with the products' parting, by detailed balance with such a meeting (or for a single product, with its falling apart at kT/h). They're forward rates, in the limit of high pressure, with any complex in a steady state. An error of 10 kJ/mol changes one eightfold at 300 °C. The shared entropies' error can be tenfold too, and isn't in the spread."}, "known_errors": ["Against measurements on small molecules, ωB97M-V missed three of our five marks. Its reaction enthalpies are off by 7 kJ/mol on average (8%) in 27 cases with no transition metal, which passed, and by 20 (24%) in 14 with one, which missed. Its 16 rates of abstraction are off threefold on average, which passed. Its 12 other rates are off twentyfold, and their changes between like cases by 106%, which missed. The worst are its only two of transition metals: Ti(NMe2)4 with NH3 is ten million times too slow, for no known reason, and Fe(CO)4 with H2, which changes spin, 20,000 times too fast. Its 20 activation energies are off by 7 kJ/mol (42%), which missed. In that order CCSD(T), which lacks that Ti case, is off by 6%, 16%, elevenfold, eightfold and 21%. Four more cases have no calculated rate. Nearly all the rates are of silanes and germanes, and none is of Mo, W, Ru, Rh or Ir, nor of an exchange between centres, a silylation, an addition to an oxo or a transfer of O.", "In 47 random cases with a rate, most of them small, a separate search from other random starts gave one over ten times higher in 1 (2%), by 300,000 times, and over ten times lower in 2.", "DFT refines only the potential's lowest saddle for a stage, unless that fails. "], "molecules": {"MoH2Cp2": {"spin": "singlet", "reacting_bonds": ["Mo–H 1.67 Å, order 0.84"], "charges_e": ["Mo +0.35"], "dipole_D": 1.38, "symmetry_number": 2}, "Al(CH3)2Cl": {"spin": "singlet", "reacting_bonds": ["Al–Cl 2.11 Å, order 1.14"], "charges_e": ["Al +0.58"], "dipole_D": 2.18, "symmetry_number": 2}, "MoHCp2Cl": {"spin": "singlet", "reacting_bonds": ["Mo–Cl 2.46 Å, order 0.81"], "charges_e": ["Mo +0.43"], "dipole_D": 5.06, "symmetry_number": 1}, "AlH(CH3)2": {"spin": "singlet", "reacting_bonds": ["Al–H 1.59 Å, order 0.94"], "charges_e": ["Al +0.55"], "dipole_D": 0.75, "symmetry_number": 2}}, "reaction_enthalpy_at_298_K_kJ_mol": {"ωB97M-V": 111.9, "PW6B95-D3(BJ)": 107.0, "PBE0-D3(BJ)": 112.5, "r²SCAN-D4": 113.0, "range": "6.0 kJ/mol, 5% of their mean size", "signs": "agree"}, "of_which_zero_point_kJ_mol": -2.7, "reaction_entropy_at_298_K_J_mol_K": 2.0, "ωB97M-V_reaction_free_energy_at_1_bar_kJ_mol": {"100 °C": 111.3, "200 °C": 111.3, "300 °C": 111.3, "400 °C": 111.3}, "paths": [{"whole_spin": "singlet", "tries": 184, "path": "The lowest found. A lower one may exist.", "stages": [{"saddle_between": "the reactants' complex and the products' complex, by descents on the potential, whose saddle is like this one", "imaginary_mode_cm-1": "397i", "enthalpy_over_the_free_reactants_at_298_K_kJ_mol": {"ωB97M-V": 90.1, "PW6B95-D3(BJ)": 77.9, "PBE0-D3(BJ)": 86.1, "r²SCAN-D4": 85.7, "range": "12.2 kJ/mol, 14% of their mean size", "signs": "agree"}, "of_which_zero_point_kJ_mol": 1.2, "entropy_at_298_K_J_mol_K": -187.8, "parting": ["Mo–H 2.47 Å, order 0.22", "Al–Cl 2.25 Å, order 0.69"], "forming": ["Mo–Cl 3.01 Å, order 0.34", "Al–H 1.63 Å, order 0.70"], "charge_on_the_first_reactants_atoms_e": 0.41, "structure_Å": "Mo 0.00 0.00 0.00; C 0.76 -1.74 -1.14; H 0.34 -2.08 -2.08; C 1.88 -0.85 -1.00; H 2.41 -0.33 -1.79; C 2.16 -0.77 0.39; H 2.89 -0.10 0.84; C 1.25 -1.58 1.11; H 1.23 -1.71 2.19; C 0.36 -2.19 0.16; H -0.42 -2.91 0.39; C -1.37 1.84 -0.35; H -1.06 2.82 0.01; C -2.08 0.88 0.41; H -2.48 1.04 1.41; C -2.17 -0.32 -0.36; H -2.70 -1.23 -0.08; C -1.52 -0.07 -1.62; H -1.47 -0.75 -2.46; C -1.02 1.28 -1.61; H -0.46 1.78 -2.39; H -0.49 -0.23 1.54; H 1.50 1.88 -0.59; Al 2.00 2.89 0.60; C 1.26 4.71 0.41; H 1.73 5.25 -0.43; H 1.45 5.30 1.32; H 0.17 4.74 0.24; C 3.93 2.74 0.97; H 4.19 3.28 1.89; H 4.54 3.18 0.16; H 4.29 1.70 1.10; Cl 0.87 1.83 2.23"}], "lowest_complexes_found": [{"what": "the reactants' complex", "enthalpy_over_the_free_reactants_at_298_K_kJ_mol": {"ωB97M-V": -89.2, "PW6B95-D3(BJ)": -97.3, "PBE0-D3(BJ)": -90.3, "r²SCAN-D4": -81.9, "range": "15.4 kJ/mol, 17% of their mean size", "signs": "agree"}, "entropy_at_298_K_J_mol_K": -202.3, "parting": ["Mo–H 1.69 Å, order 0.70", "Al–Cl 2.21 Å, order 0.93"], "forming": ["Mo–Cl 3.95 Å, order 0.03", "Al–H 1.98 Å, order 0.19"], "other_bonds_between_the_two": ["Mo–Al 2.86 Å, order 0.32"], "charge_on_the_first_reactants_atoms_e": 0.44}]}], "rates": {"°C": [100, 200, 300, 400], "log10_rate_constant_cm3_per_molecule_and_s": {"ωB97M-V": [-28.9, -26.1, -24.3, -22.9], "PW6B95-D3(BJ)": [-27.2, -24.8, -23.1, -22.0], "PBE0-D3(BJ)": [-28.3, -25.7, -23.9, -22.6], "r²SCAN-D4": [-28.3, -25.6, -23.9, -22.6], "range": [1.7, 1.3, 1.2, 0.9]}, "ωB97M-V_log10_chance_per_collision": [-19.3, -16.6, -14.8, -13.5], "ωB97M-V_limited_at_300_°C_by": "a saddle", "ωB97M-V_tunnelling_factor_at_the_highest_saddle": [1.0, 1.0, 1.0, 1.0]}, "run_times": ["search over shapes, conformers and spins, with the learned potential OrbMol-v2, 4 runs (10 to 23 atoms): 15 to 338 s each on 4 vCPUs (AMD EPYC, Intel Xeon).", "ωB97X-D3(BJ) relaxations and vibrations, and single points in four functionals, in PySCF, 2 runs (23 atoms): 2,501 to 3,878 s each on 8 vCPUs (AMD EPYC).", "ωB97X-D3(BJ) relaxations and vibrations, and single points in four functionals, in PySCF, 2 runs (10 atoms): 106 to 141 s each on 4 vCPUs (AMD EPYC).", "search for a reaction's path, with the learned potential OrbMol-v2, 2 runs (33 atoms): 1,873 to 1,960 s each on 16 vCPUs (AMD EPYC).", "ωB97X-D3(BJ) saddle search and vibrations, and single points in four functionals, in PySCF (33 atoms): 7,110 s on 16 vCPUs (AMD EPYC).", "ωB97X-D3(BJ) relaxation of a complex, its vibrations, and single points in four functionals, in PySCF (33 atoms): 9,105 s on 16 vCPUs (Intel Xeon)."]}